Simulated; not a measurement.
{"material": "I4/mmm Sr₄P₂O(101) on P-3m1 SrMg₂Sb₂(0001)", "family": "junctions of semiconductors and insulators", "design": {"substrate": "SrMg2Sb2", "film": "Sr4P2O", "fit": 1}, "method": "One abrupt interface between two stoichiometric slabs in vacuum, at 0 K, with the film strained to the substrate. Indices are on the axes of each space group's standard setting. Each crystal was relaxed beforehand in r²SCAN+rVV10 in VASP. The learned potential PET-MAD ranked its faces and endings, and with D3 chose the arrangement, and but for magnetic metals and some other magnets set the film's thinning and inner displacements and each slab's far face, which DFT holds as they are. r²SCAN+rVV10 in our DFT code (PAW, 480 eV, dipole correction) relaxed up to 6 Å on each side of the interface, and the same atoms of each slab alone, for up to three pairs of endings. The values are those of the pair with the highest work of separation less the cost of its two cuts, which is the potential's less what the bare slabs gain in DFT. Band edges are those of the unstrained bulk crystals in HSE06, plus any spin–orbit shift from r²SCAN in VASP, lined up by the atoms' potentials in each slab's middle, and followed to the interface along any field there.", "check_against_measurements": {"summary": "The valence offsets were compared with published measurements on 103 pairs, whatever face was measured, and the conduction offsets on 40, many of them derived from measured gaps. They were 0.91 and 0.93 eV off (root mean square). Half of the valence offsets were within 0.38 eV, but 19 missed by over 1 eV, and the worst by 3.9 eV. Sorted afterwards, those with a face that is said to be made neutral by a partly filled plane, or with a warning of a field, did no better than predicting no change, and those with a gap of over 6 eV were about 1.2 eV off. The work and the dipole are unchecked. About a fifth of the library was added after this comparison: most of its magnets, ordered alloys and semimetals, every crystal of over 24 atoms, and those with Pr, Nd or a noble gas.", "properties": {"valence offset": {"bar": "missed, with a mean error in a change of 0.92 eV, against a bar of 0.35 and 1.76 for predicting no change", "least_change_taken_as_resolved": "0.95 eV"}, "conduction offset": {"bar": "missed, with a mean error in a change of 0.70 eV, against a bar of 0.35 and 1.42 for predicting no change", "least_change_taken_as_resolved": "0.95 eV"}}}, "known_limit": "Our DFT code often warns that a k-mesh, which is shifted off Γ, lacks the crystal's symmetry. For 107 bulk crystals with that warning, the HSE06 gaps were within 0.1 eV of VASP's. Its effect on the slabs is untested.", "warnings": ["Nothing tests how far the two crystals would react in time, or whether this interface could be grown. Other faces, endings or oxygen contents can give very different values."], "substrate": {"formula": "SrMg2Sb2", "space_group": "P-3m1", "lattice_lengths_A": [4.714, 4.714, 7.824], "face": "(0001)", "cells_in_the_ending": 1, "outer_planes_before_relaxing": "Mg, Sb at 0.9 Å, Sr at 2.9 Å", "on_the_relaxed_bare_face": "each element's outermost atom lies at a depth of 0.0 Å for Mg, 0.6 Å for Sb and 2.7 Å for Sr", "hse06_gap_eV": 1.29, "r2scan_rvv10_gap_without_spin_orbit_coupling_eV": 1.3, "spin_orbit_coupling_included": true, "bare_ionisation_energy_eV": 4.08, "bare_electron_affinity_eV": 2.78}, "film": {"formula": "Sr4P2O", "space_group": "I4/mmm", "lattice_lengths_A": [4.796, 4.796, 15.947], "face": "(101)", "cells_in_the_ending": 1, "outer_planes_before_relaxing": "SrO, Sr at 0.8 Å, P at 1.7 Å, Sr at 2.3 Å", "on_the_relaxed_bare_face": "each element's outermost atom lies at a depth of 0.0 Å for Sr, 0.1 Å for O and 1.9 Å for P", "note": "The lattice lengths are the unstrained crystal's, and the bare levels the strained film's.", "hse06_gap_eV": 1.91, "r2scan_rvv10_gap_without_spin_orbit_coupling_eV": 1.52, "spin_orbit_coupling_included": true, "bare_ionisation_energy_eV": 2.55, "bare_electron_affinity_eV": 0.65}, "fit": "2 cells of Sr₄P₂O(101) on 4 of SrMg₂Sb₂(0001), with [010] along [11-20], in 77.0 Å² and 130 atoms; the film is strained by −1.7% and −1.9% in the plane and +0.9% along its normal", "values": {"valence_offset_eV": -0.86, "conduction_offset_eV": -0.25, "work_of_separation_J_per_m2": 1.06, "shortest_distance_across_A": 1.98, "interface_dipole_eV": -2.39, "alignment": "staggered (type II), with the lower conduction edge in Sr₄P₂O and the higher valence edge in SrMg₂Sb₂"}, "standard_errors": {"work_of_separation_J_per_m2": 0.01, "valence_offset_eV": 0.29, "conduction_offset_eV": 0.29, "interface_dipole_eV": 0.47, "shortest_distance_across_A": 0.28}, "definitions": {"valence_offset_eV": "The film's valence edge less the substrate's.", "conduction_offset_eV": "The film's conduction edge less the substrate's.", "work_of_separation_J_per_m2": "The energy to part the interface into two relaxed slabs, with the film still strained.", "shortest_distance_across_A": "The shortest distance between an atom of the substrate and one of the film.", "interface_dipole_eV": "How far joining raises the film's levels against the substrate's, from where a common vacuum level puts them.", "standard_errors": "Rough allowances for tied endings, a field in a slab, charge in r²SCAN's bands or a semimetal's gap on the k-mesh. They aren't statistical, and leave out the method's own error."}, "search": ["the learned potential PET-MAD, with D3's dispersion, relaxed 32 placings of 2 pairs of endings, and has a work of separation of 1.11 J/m² for this one", "SrMg₂Sb₂ ends, before relaxing and in one cell of its face, in Mg, Sb at 0.9 Å, Sr at 2.9 Å", "Sr₄P₂O ends, before relaxing and in one cell of its face, in SrO, Sr at 0.8 Å, P at 1.7 Å, Sr at 2.3 Å"], "other_endings": ["in the same DFT with Sr₄P₂O ending in Sr, P at 0.9 Å, Sr at 1.5 Å, P at 2.1 Å, which ranks 0.02 J/m² behind: valence offset −0.28 eV, conduction offset +0.33 eV, dipole −1.45 eV and work of separation 1.04 J/m², with a bare ionisation energy of 2.91 eV for Sr₄P₂O and P–Mg nearest across (its joined cell's furthest atom, of Sr, moved 0.74 Å; less sure, for a field in a slab)", "another pair of endings ties with the first, in this ranking or in the potential's alone, so its values could have come first"], "bonding": "shortest distance across 1.98 Å (O–Mg, the film's atom first); contacts within 1.17 times their covalent radii and 0.7 Å of both atoms' shortest: O–Mg 2.6 per nm² at 1.98 Å, P–Mg 2.6 per nm² at 2.73 Å, Sr–Mg 2.6 per nm² at 3.31 Å, Sr–Sb 5.2 per nm² at 3.36–3.50 Å", "structure": {"cell_A": [[4.714, 0.0, 0.0], [0.0, 16.328, 0.0], [0.0, 0.0, 57.6]], "symbols": "Mg Sb Sr Sb Mg Mg Sb Sr Sb Mg Mg Sb Sr Sb Mg Mg Sb Sr Sb Mg Mg Sb Sr Sb Mg Mg Sb Sr Sb Mg Mg Sb Sr Sb Mg Mg Sb Sr Sb Mg Mg Sb Sr Sb Mg Mg Sb Sr Sb Mg Mg Sb Sr Sb Mg Mg Sb Sr Sb Mg Sr P Sr P Sr Sr O Sr P Sr P Sr Sr O Sr P Sr P Sr Sr O Sr P Sr P Sr Sr O Sr P Sr P Sr Sr O Sr P Sr P Sr Sr O Sr P Sr P Sr Sr O Sr P Sr P Sr Sr O Sr P Sr P Sr Sr O Sr P Sr P Sr Sr O", "substrate_atoms": 60, "positions_from_the_learned_potential_A": [[2.35, 1.36, 6.62], [4.71, 2.72, 7.17], [0.0, 0.0, 9.28], [2.36, 1.36, 11.27], [-0.0, 2.72, 12.17], [2.36, 1.36, 14.17], [-0.0, 2.72, 15.07], [0.0, 0.0, 17.08], [2.36, 1.36, 19.09], [-0.0, 2.72, 19.99], [2.36, 1.36, 21.99], [-0.0, 2.72, 22.89], [4.62, 0.07, 24.88], [2.26, 1.43, 26.93], [4.66, 2.71, 28.16], [4.71, 5.45, 6.62], [2.35, 6.81, 7.17], [2.36, 4.08, 9.28], [-0.0, 5.44, 11.27], [2.36, 6.8, 12.17], [-0.0, 5.44, 14.17], [2.36, 6.8, 15.07], [2.36, 4.08, 17.08], [-0.0, 5.44, 19.09], [2.36, 6.8, 19.99], [-0.0, 5.44, 21.99], [2.36, 6.8, 22.89], [2.46, 4.03, 24.87], [0.31, 5.31, 27.01], [2.75, 6.81, 27.44], [2.35, 9.53, 6.62], [4.71, 10.89, 7.17], [0.0, 8.17, 9.28], [2.36, 9.52, 11.27], [-0.0, 10.89, 12.17], [2.36, 9.52, 14.17], [-0.0, 10.89, 15.07], [-0.0, 8.16, 17.08], [2.36, 9.52, 19.09], [-0.0, 10.89, 19.99], [2.36, 9.52, 21.99], [-0.0, 10.89, 22.89], [0.1, 8.23, 24.88], [2.45, 9.59, 26.93], [0.05, 10.88, 28.16], [4.71, 13.61, 6.62], [2.35, 14.97, 7.17], [2.36, 12.25, 9.28], [-0.0, 13.61, 11.27], [2.36, 14.97, 12.17], [-0.0, 13.61, 14.17], [2.36, 14.97, 15.07], [2.36, 12.25, 17.08], [-0.0, 13.61, 19.09], [2.36, 14.97, 19.99], [-0.0, 13.61, 21.99], [2.36, 14.97, 22.89], [2.26, 12.19, 24.87], [4.4, 13.47, 27.01], [1.96, 14.98, 27.44], [3.52, 0.76, 50.98], [3.53, 3.42, 50.23], [1.18, 5.31, 50.3], [3.52, 7.66, 49.5], [1.18, 2.35, 48.32], [3.54, 5.04, 47.73], [1.18, 5.07, 47.78], [1.18, 7.57, 46.96], [3.53, 2.3, 46.0], [1.18, 4.35, 45.4], [3.54, 6.4, 44.8], [1.18, 1.06, 43.89], [3.53, 3.68, 43.09], [1.18, 3.67, 43.09], [1.18, 6.29, 42.28], [3.53, 0.95, 41.37], [1.18, 3.0, 40.77], [3.54, 5.05, 40.17], [1.18, 16.04, 39.26], [3.53, 2.32, 38.45], [1.18, 2.32, 38.45], [1.18, 4.94, 37.65], [3.53, 15.92, 36.74], [1.18, 1.65, 36.14], [3.54, 3.7, 35.54], [3.53, 6.52, 34.62], [3.69, 0.91, 33.79], [1.34, 1.06, 33.78], [1.07, 3.62, 33.25], [0.8, 6.43, 32.24], [1.69, 0.45, 31.36], [4.17, 2.37, 30.83], [2.86, 5.0, 30.35], [4.16, 15.96, 29.26], [1.81, 15.32, 29.4], [1.16, 8.92, 50.98], [1.18, 11.59, 50.23], [3.54, 13.47, 50.3], [1.17, 15.82, 49.5], [3.53, 10.51, 48.32], [1.18, 13.21, 47.73], [3.54, 13.23, 47.78], [3.54, 15.73, 46.96], [1.18, 10.47, 46.0], [3.53, 12.52, 45.4], [1.18, 14.57, 44.8], [3.53, 9.23, 43.89], [1.18, 11.84, 43.09], [3.53, 11.84, 43.09], [3.54, 14.45, 42.28], [1.18, 9.11, 41.37], [3.53, 11.16, 40.77], [1.18, 13.21, 40.17], [3.53, 7.87, 39.26], [1.18, 10.49, 38.45], [3.53, 10.48, 38.45], [3.54, 13.1, 37.65], [1.18, 7.76, 36.74], [3.53, 9.81, 36.14], [1.18, 11.86, 35.54], [1.18, 14.68, 34.62], [1.02, 9.08, 33.79], [3.37, 9.23, 33.78], [3.64, 11.78, 33.24], [3.92, 14.6, 32.24], [3.03, 8.6, 31.37], [0.54, 10.53, 30.83], [1.81, 13.18, 30.37], [0.55, 7.8, 29.25], [2.9, 7.14, 29.4]], "relaxed_positions_A": [[2.35, 1.36, 6.62], [4.71, 2.72, 7.17], [0.0, 0.0, 9.28], [2.36, 1.36, 11.27], [0.0, 2.72, 12.17], [2.36, 1.36, 14.17], [0.0, 2.72, 15.07], [0.0, 0.0, 17.08], [2.36, 1.36, 19.09], [0.0, 2.72, 19.99], [2.36, 1.36, 21.99], [0.0, 2.72, 22.89], [4.61, 0.07, 24.9], [2.26, 1.43, 26.94], [4.66, 2.72, 28.2], [4.71, 5.45, 6.62], [2.35, 6.81, 7.17], [2.36, 4.08, 9.28], [0.0, 5.44, 11.27], [2.36, 6.8, 12.17], [0.0, 5.44, 14.17], [2.36, 6.8, 15.07], [2.36, 4.08, 17.08], [0.0, 5.44, 19.09], [2.36, 6.8, 19.99], [0.0, 5.44, 21.99], [2.36, 6.8, 22.89], [2.46, 4.03, 24.89], [0.31, 5.31, 27.02], [2.75, 6.81, 27.47], [2.35, 9.53, 6.62], [4.71, 10.89, 7.17], [0.0, 8.17, 9.28], [2.36, 9.52, 11.27], [0.0, 10.89, 12.17], [2.36, 9.52, 14.17], [0.0, 10.89, 15.07], [0.0, 8.16, 17.08], [2.36, 9.52, 19.09], [0.0, 10.89, 19.99], [2.36, 9.52, 21.99], [0.0, 10.89, 22.89], [0.1, 8.24, 24.9], [2.45, 9.59, 26.95], [0.05, 10.89, 28.21], [4.71, 13.61, 6.62], [2.35, 14.97, 7.17], [2.36, 12.25, 9.28], [0.0, 13.61, 11.27], [2.36, 14.97, 12.17], [0.0, 13.61, 14.17], [2.36, 14.97, 15.07], [2.36, 12.25, 17.08], [0.0, 13.61, 19.09], [2.36, 14.97, 19.99], [0.0, 13.61, 21.99], [2.36, 14.97, 22.89], [2.26, 12.19, 24.89], [4.4, 13.48, 27.02], [1.96, 14.97, 27.47], [3.52, 0.76, 51.01], [3.53, 3.42, 50.25], [1.18, 5.3, 50.32], [3.52, 7.66, 49.53], [1.17, 2.35, 48.34], [3.54, 5.04, 47.75], [1.18, 5.07, 47.81], [1.18, 7.57, 46.99], [3.53, 2.3, 46.03], [1.18, 4.35, 45.43], [3.53, 6.4, 44.83], [1.18, 1.06, 43.92], [3.53, 3.68, 43.11], [1.18, 3.67, 43.12], [1.18, 6.29, 42.31], [3.53, 0.95, 41.4], [1.18, 3.0, 40.8], [3.53, 5.05, 40.2], [1.18, 16.04, 39.29], [3.53, 2.32, 38.48], [1.18, 2.32, 38.48], [1.18, 4.93, 37.68], [3.53, 15.92, 36.77], [1.18, 1.64, 36.16], [3.53, 3.69, 35.56], [3.53, 6.52, 34.65], [3.69, 0.92, 33.81], [1.34, 1.06, 33.8], [1.07, 3.63, 33.27], [0.8, 6.44, 32.25], [1.67, 0.45, 31.38], [4.16, 2.37, 30.86], [2.87, 5.01, 30.37], [4.15, 15.96, 29.27], [1.8, 15.31, 29.41], [1.16, 8.92, 51.01], [1.18, 11.59, 50.25], [3.54, 13.47, 50.32], [1.17, 15.82, 49.53], [3.53, 10.51, 48.34], [1.18, 13.21, 47.75], [3.53, 13.23, 47.81], [3.54, 15.73, 46.99], [1.18, 10.47, 46.03], [3.53, 12.52, 45.43], [1.18, 14.57, 44.83], [3.53, 9.23, 43.92], [1.18, 11.84, 43.11], [3.53, 11.84, 43.12], [3.54, 14.45, 42.31], [1.18, 9.11, 41.4], [3.53, 11.16, 40.8], [1.18, 13.21, 40.2], [3.53, 7.87, 39.29], [1.18, 10.49, 38.48], [3.53, 10.48, 38.48], [3.54, 13.1, 37.68], [1.18, 7.76, 36.77], [3.53, 9.81, 36.16], [1.18, 11.86, 35.56], [1.18, 14.68, 34.65], [1.02, 9.08, 33.81], [3.37, 9.22, 33.8], [3.64, 11.78, 33.26], [3.91, 14.6, 32.25], [3.05, 8.6, 31.39], [0.56, 10.52, 30.87], [1.8, 13.19, 30.39], [0.56, 7.8, 29.27], [2.91, 7.14, 29.41]], "largest_force_eV_per_A": 0.031}, "run_times": ["structure search with the learned potential PET-MAD and D3 (130 atoms): 210 s on 16 vCPUs (AMD EPYC).", "r²SCAN+rVV10 potentials and edges of a bulk crystal in our DFT code, 2 runs (5 to 7 atoms): 6 s each on 16 vCPUs (AMD EPYC).", "HSE06 band edges of a bulk crystal in our DFT code, 2 runs (5 to 7 atoms): 9 to 12 s each on 16 vCPUs (AMD EPYC).", "r²SCAN+rVV10 relaxation of a slab in our DFT code, 5 runs (60 to 130 atoms): 92 to 1,068 s each on 16 vCPUs (Intel Xeon).", "r²SCAN+rVV10 single point of a slab in our DFT code, 5 runs (60 to 130 atoms): 64 to 530 s each on 16 vCPUs (Intel Xeon)."]}